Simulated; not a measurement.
{"formula": "Ba2PdCmO6", "space_group": "Fm-3m", "property": "Bader charges", "method": {"name": "r²SCAN, with Bader's analysis of the density", "program": "our DFT code", "known_error": "In our tests on over 100 crystals, our DFT code's and VASP's mean charges of an element differed by 0.01 e in the median, and by about 0.3 e at most, in perchlorates, where our DFT code's match a calculation with all the electrons."}, "notes": ["A Bader charge is not an oxidation state: in a salt it's usually smaller, and in an alloy it also counts how the atoms share the space.", "Our own script averages the atoms' charges, and gives any maximum of the density on a bond between two like atoms of a non-metal or metalloid to those atoms.", "Electrons between the atoms, as in an electride, count as an atom's unless the density has a maximum there.", "The values leave out spin–orbit coupling.", "The remaining notes are on the crystal's structure and ground state.", "Nearly all the compounds of Cm from which the hull is built are copies of like elements' compounds, so a missing competing phase is likelier than usual.", "Without a U, r²SCAN can turn an insulating oxide or halide with moments into a metal.", "r²SCAN can choose the wrong magnetic order in a metal."], "structure": {"cell": {"a": 8.382}, "sites": [["Ba", "8c", 0.25, 0.25, 0.25], ["Pd", "4a", 0, 0, 0], ["Cm", "4b", 0.5, 0.5, 0.5], ["O", "24e", 0.2403, 0, 0]], "relaxed_in": "r²SCAN", "starting_structure": "a guess, made by putting other elements into another crystal's structure, with its cell estimated from like compounds, by learned potentials and a fit to DFT's volumes"}, "values": {"mean_charges_e": {"Ba": 1.59, "Pd": 1.48, "Cm": 2.22, "O": -1.15}, "mean_basin_volumes_Å3": {"Ba": 22.5, "Pd": 10.8, "Cm": 14.4, "O": 12.8}}, "ground_state": {"method": "r²SCAN", "program": "our DFT code", "energy_above_hull_meV_per_atom": 9, "magnetic_order": "ferromagnetic"}, "run_times": {"this_property": ["Our DFT code, r²SCAN single point with Bader charges (10 atoms, 9×9×9 k-mesh, spin-polarised): 35 s on 4 vCPUs (Intel Xeon)."]}}